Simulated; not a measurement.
{"material": "P4/mmm FePt(001) on P2₁/c Ca₃WO₆(010)", "family": "metals on semiconductors and insulators", "design": {"substrate": "Ca3WO6", "film": "FePt", "fit": 1}, "method": "One abrupt interface between two stoichiometric slabs in vacuum, at 0 K, with the film strained to the substrate. Indices are on the axes of each space group's standard setting. Each crystal was relaxed beforehand in r²SCAN+rVV10 in VASP. The learned potential PET-MAD ranked its faces and endings, and with D3 chose the arrangement, and but for magnetic metals and some other magnets set the film's thinning and inner displacements and each slab's far face, which DFT holds as they are. r²SCAN+rVV10 in our DFT code (PAW, 480 eV, dipole correction) relaxed up to 6 Å on each side of the interface, and the same atoms of each slab alone, for up to three pairs of endings. The values are those of the pair with the highest work of separation less the cost of its two cuts, which is the potential's less what the bare slabs gain in DFT. Band edges are those of the unstrained bulk crystals in HSE06, plus any spin–orbit shift from r²SCAN in VASP, lined up by the atoms' potentials in each slab's middle, and followed to the interface along any field there.", "check_against_measurements": {"summary": "The barriers were compared with published measurements on 249 pairs, whatever face was measured and with a pair's two barriers related by its measured gap, and were 0.45 eV off for electrons and 0.53 for holes (root mean square), with the largest misses on wide gaps. Their differences between two substrates under one metal beat predicting none, though for electrons only narrowly without the gaps of over 5 eV, but those between two metals on one substrate didn't: they were 0.44 eV off against 0.38, though 70% of those measured at 0.2 eV or more had the right sign. The works were compared with those of 62 pairs, mostly from liquid drops on ceramics or glass and then raised by 28% (the median by which the solid metals' calculated surface energies exceed their liquids' measured surface tensions), and were 0.76 J/m² too high on average, most of all on nitrides, SiC and diamond, and their differences were worse than predicting none (1.04 against 0.54 J/m²). The dipole is unchecked. Where two metals' barriers were calculated to differ by 0.65 eV or more, the measured difference was typically a third of that, so a ranking of metals is the calculation's, and may not hold in real contacts. The 25 electron barriers that were calculated at 0.6 eV or less, with 1.5 eV or more for holes, were 0.5 eV too low on average. About a fifth of the library was added after this comparison: most of its magnets, ordered alloys and semimetals, every crystal of over 24 atoms, and those with Pr, Nd or a noble gas. Eleven electron barriers with those metals, seven of them Cr's, were then 0.77 eV off, or 0.43 without Cr on BN, which was 2.2 eV too low. Three more were stopped unfinished.", "properties": {"electron barrier": {"bar": "missed, with an error in a change of substrate of 0.63 eV, against a bar of 0.40 and 1.31 for predicting no change", "least_change_taken_as_resolved": "0.65 eV"}, "hole barrier": {"bar": "missed, with an error in a change of substrate of 0.80 eV, against a bar of 0.40 and 1.71 for predicting no change", "least_change_taken_as_resolved": "0.8 eV"}}, "failed": {"a barrier's change between two metals on one substrate": "an error of 0.44 eV, against a bar of 0.40 and 0.38 for predicting no change", "work of separation": "an error in a change of 1.04 J/m², against a bar of 0.45 and 0.54 for predicting no change"}}, "known_limit": "Against measurements of liquid metals on crystals with a gap, this method's works of separation did worse than predicting no change. They are those of ideal, clean faces, and can be many times the measured ones, above all on diamond, SiC and nitrides.", "warnings": ["Nothing tests how far the two crystals would react in time, or whether this interface could be grown. Other faces, endings or oxygen contents can give very different values."], "substrate": {"formula": "Ca3WO6", "space_group": "P2_1/c", "lattice_lengths_A": [5.518, 5.811, 9.664], "face": "(010)", "cells_in_the_ending": 1, "outer_planes_before_relaxing": "O₂, CaO at 1.0 Å, CaW at 1.3 Å, CaO at 1.6 Å", "on_the_relaxed_bare_face": "each element's outermost atom lies at a depth of 0.0 Å for O, 0.7 Å for Ca and 1.2 Å for W", "hse06_gap_eV": 4.62, "r2scan_rvv10_gap_without_spin_orbit_coupling_eV": 3.63, "spin_orbit_coupling_included": true, "bare_ionisation_energy_eV": 7.36, "bare_electron_affinity_eV": 2.74}, "film": {"formula": "FePt", "space_group": "P4/mmm", "lattice_lengths_A": [2.727, 2.727, 3.709], "face": "(001)", "cells_in_the_ending": 1, "outer_planes_before_relaxing": "Fe, Pt at 1.9 Å", "on_the_relaxed_bare_face": "each element's outermost atom lies at a depth of 0.0 Å for Fe and 1.8 Å for Pt", "note": "The lattice lengths are the unstrained crystal's, and the bare levels the strained film's.", "bare_work_function_eV": 4.56}, "fit": "6 cells of FePt(001) on 1 of Ca₃WO₆(010), with [100] along [100], in 44.0 Å² and 118 atoms; the film is strained by +1.2% and −2.6% in the plane and +0.8% along its normal", "values": {"electron_barrier_eV": 0.97, "hole_barrier_eV": 3.65, "work_of_separation_J_per_m2": 2.0, "shortest_distance_across_A": 1.89, "interface_dipole_eV": 0.85}, "standard_errors": {}, "definitions": {"electron_barrier_eV": "The substrate's conduction edge less the Fermi level.", "hole_barrier_eV": "The Fermi level less the substrate's valence edge.", "work_of_separation_J_per_m2": "The energy to part the interface into two relaxed slabs, with the film still strained.", "shortest_distance_across_A": "The shortest distance between an atom of the substrate and one of the film.", "interface_dipole_eV": "How far joining raises the film's levels against the substrate's, from where a common vacuum level puts them."}, "search": ["the learned potential PET-MAD, with D3's dispersion, relaxed 32 placings of 4 pairs of endings, and has a work of separation of 2.90 J/m² for this one", "Ca₃WO₆ ends, before relaxing and in one cell of its face, in O₂, CaO at 1.0 Å, CaW at 1.3 Å, CaO at 1.6 Å", "FePt ends, before relaxing and in one cell of its face, in Fe, Pt at 1.9 Å", "the potential has no spin, and was given Cr in place of Fe", "in the search, ferromagnetic FePt kept its bulk's structure throughout"], "other_endings": ["in the same DFT with Ca₃WO₆ ending in O, O at 0.6 Å, CaO at 1.3 Å, CaW at 1.6 Å (the cut goes through a plane of O₂, and leaves it partly filled, with O), which ranks 0.30 J/m² behind: electron barrier 0.54 eV, hole barrier 4.08 eV, dipole +1.22 eV and work of separation 1.74 J/m², with a bare ionisation energy of 7.42 eV for Ca₃WO₆ and Fe–O nearest across (its joined cell's furthest atom, of O, moved 0.97 Å; less sure, for an unsettled relaxation)"], "bonding": "shortest distance across 1.89 Å (Fe–O, the film's atom first); contacts within 1.17 times their covalent radii and 0.7 Å of both atoms' shortest: Fe–O 11.4 per nm² at 1.89–2.13 Å, Fe–W 2.3 per nm² at 2.58 Å, Fe–Ca 6.8 per nm² at 3.10–3.46 Å", "structure": {"cell_A": [[5.518, 0.0, 0.0], [-0.049, 7.967, 0.0], [0.0, 0.0, 48.0]], "symbols": "O O Ca O Ca W O Ca O O O O Ca O Ca W O Ca O O O O Ca O Ca W O Ca O O O O Ca O Ca W O Ca O O O O Ca O Ca W O Ca O O O O Ca O Ca W O Ca O O O O Ca O Ca W O Ca O O Pt Fe Pt Fe Pt Fe Pt Fe Pt Fe Pt Fe Pt Fe Pt Fe Pt Fe Pt Fe Pt Fe Pt Fe Pt Fe Pt Fe Pt Fe Pt Fe Pt Fe Pt Fe Pt Fe Pt Fe Pt Fe Pt Fe Pt Fe Pt Fe", "substrate_atoms": 70, "positions_from_the_learned_potential_A": [[0.61, 3.94, 7.01], [1.23, 0.2, 7.1], [0.15, 5.95, 7.73], [3.31, 1.77, 7.55], [2.67, 3.96, 7.69], [2.68, 0.15, 8.2], [2.41, 6.21, 8.18], [-0.0, 2.08, 8.0], [4.42, 7.69, 8.72], [4.51, 4.57, 9.29], [1.94, 0.57, 9.78], [1.61, 3.69, 9.8], [2.81, 5.79, 10.52], [4.9, 2.21, 10.43], [5.45, 0.04, 10.82], [-0.0, 3.99, 10.77], [0.58, 5.82, 11.09], [2.71, 2.2, 11.24], [3.95, 4.34, 11.88], [3.63, 7.4, 12.12], [0.9, 3.42, 12.42], [1.19, 0.4, 12.71], [5.39, 6.02, 13.38], [3.39, 1.79, 13.41], [2.73, 3.98, 13.73], [2.76, 0.0, 13.73], [2.08, 6.17, 14.04], [0.08, 1.94, 14.07], [4.28, 7.56, 14.74], [4.57, 4.55, 15.03], [1.84, 0.57, 15.33], [1.55, 3.58, 15.62], [2.81, 5.93, 16.28], [4.87, 2.19, 16.32], [0.0, 0.0, 16.63], [-0.02, 3.98, 16.63], [0.6, 5.78, 16.94], [2.65, 2.04, 16.98], [3.92, 4.39, 17.65], [3.63, 7.4, 17.93], [0.9, 3.42, 18.23], [1.19, 0.4, 18.52], [5.39, 6.02, 19.19], [3.39, 1.79, 19.23], [2.73, 3.98, 19.54], [2.76, 0.0, 19.54], [2.08, 6.17, 19.85], [0.08, 1.94, 19.88], [4.28, 7.56, 20.55], [4.57, 4.55, 20.84], [1.83, 0.55, 21.14], [1.51, 3.5, 21.38], [2.87, 6.03, 22.11], [4.86, 2.19, 22.25], [5.45, 7.96, 22.43], [0.01, 4.02, 22.4], [0.66, 5.78, 22.74], [2.66, 1.89, 22.82], [3.99, 4.42, 23.52], [3.64, 7.45, 23.67], [0.98, 3.45, 23.98], [0.99, 0.33, 24.53], [5.18, 6.25, 24.86], [3.1, 1.86, 25.11], [2.6, 4.22, 25.25], [2.39, 0.23, 25.82], [1.75, 6.25, 26.06], [5.31, 2.05, 25.21], [4.16, 7.62, 26.51], [4.46, 4.77, 26.57], [2.86, 7.55, 40.99], [1.52, 0.91, 39.12], [2.86, 7.55, 37.25], [1.52, 0.91, 35.38], [2.86, 7.55, 33.51], [1.52, 0.91, 31.64], [2.86, 7.55, 29.77], [1.52, 0.91, 27.9], [2.87, 4.89, 40.99], [1.49, 6.22, 39.12], [2.87, 4.89, 37.25], [1.49, 6.22, 35.38], [2.87, 4.89, 33.51], [1.49, 6.22, 31.64], [2.87, 4.89, 29.77], [1.49, 6.22, 27.9], [2.89, 2.24, 40.99], [1.5, 3.57, 39.12], [2.89, 2.24, 37.25], [1.5, 3.57, 35.38], [2.89, 2.24, 33.51], [1.5, 3.57, 31.64], [2.89, 2.24, 29.77], [1.5, 3.57, 27.9], [0.1, 7.55, 40.99], [4.28, 0.91, 39.12], [0.1, 7.55, 37.25], [4.28, 0.91, 35.38], [0.1, 7.55, 33.51], [4.28, 0.91, 31.64], [0.1, 7.55, 29.77], [4.28, 0.91, 27.9], [0.12, 4.89, 40.99], [4.25, 6.22, 39.12], [0.12, 4.89, 37.25], [4.25, 6.22, 35.38], [0.12, 4.89, 33.51], [4.25, 6.22, 31.64], [0.12, 4.89, 29.77], [4.25, 6.22, 27.9], [0.13, 2.24, 40.99], [4.26, 3.57, 39.12], [0.13, 2.24, 37.25], [4.26, 3.57, 35.38], [0.13, 2.24, 33.51], [4.26, 3.57, 31.64], [0.13, 2.24, 29.77], [4.26, 3.57, 27.9]], "relaxed_positions_A": [[0.61, 3.94, 7.01], [1.23, 0.2, 7.1], [0.15, 5.95, 7.73], [3.31, 1.77, 7.55], [2.67, 3.96, 7.69], [2.68, 0.15, 8.2], [2.41, 6.21, 8.18], [-0.0, 2.08, 8.0], [4.42, 7.69, 8.72], [4.51, 4.57, 9.29], [1.94, 0.57, 9.78], [1.61, 3.69, 9.8], [2.81, 5.79, 10.52], [4.9, 2.21, 10.43], [5.45, 0.04, 10.82], [-0.0, 3.99, 10.77], [0.58, 5.82, 11.09], [2.71, 2.2, 11.24], [3.95, 4.34, 11.88], [3.63, 7.4, 12.12], [0.9, 3.42, 12.42], [1.19, 0.4, 12.71], [5.39, 6.02, 13.38], [3.39, 1.79, 13.41], [2.73, 3.98, 13.73], [2.76, 0.0, 13.73], [2.08, 6.17, 14.04], [0.08, 1.94, 14.07], [4.28, 7.56, 14.74], [4.57, 4.55, 15.03], [1.84, 0.57, 15.33], [1.55, 3.58, 15.62], [2.81, 5.93, 16.28], [4.87, 2.19, 16.32], [0.0, 0.0, 16.63], [-0.02, 3.98, 16.63], [0.6, 5.78, 16.94], [2.65, 2.04, 16.98], [3.92, 4.39, 17.65], [3.63, 7.4, 17.93], [0.9, 3.42, 18.23], [1.19, 0.4, 18.52], [5.39, 6.02, 19.19], [3.39, 1.79, 19.23], [2.73, 3.98, 19.54], [2.76, 0.0, 19.54], [2.08, 6.17, 19.85], [0.08, 1.94, 19.88], [4.28, 7.56, 20.55], [4.57, 4.55, 20.84], [1.83, 0.55, 21.14], [1.52, 3.51, 21.37], [2.86, 6.01, 22.13], [4.88, 2.19, 22.2], [5.46, 7.97, 22.44], [0.0, 4.0, 22.4], [0.64, 5.79, 22.69], [2.66, 1.97, 22.79], [3.98, 4.41, 23.48], [3.64, 7.42, 23.78], [1.0, 3.47, 23.98], [1.15, 0.33, 24.41], [5.36, 6.12, 24.86], [3.29, 1.85, 25.01], [2.73, 4.09, 25.34], [2.66, 0.13, 25.58], [2.01, 6.2, 25.87], [5.47, 2.0, 25.31], [4.38, 7.6, 26.38], [4.69, 4.51, 26.45], [3.0, 7.45, 40.94], [1.67, 0.81, 39.07], [3.0, 7.45, 37.2], [1.67, 0.81, 35.33], [3.0, 7.45, 33.46], [1.67, 0.76, 31.61], [3.01, 7.44, 29.71], [1.69, 0.91, 27.84], [3.02, 4.79, 40.94], [1.63, 6.12, 39.07], [3.02, 4.79, 37.2], [1.63, 6.12, 35.33], [3.02, 4.79, 33.46], [1.64, 6.13, 31.59], [3.02, 4.81, 29.63], [1.62, 6.25, 27.75], [3.04, 2.14, 40.94], [1.65, 3.46, 39.07], [3.04, 2.14, 37.2], [1.65, 3.46, 35.33], [3.04, 2.14, 33.46], [1.67, 3.5, 31.62], [3.03, 2.13, 29.77], [1.48, 3.4, 28.09], [0.24, 7.45, 40.94], [4.42, 0.81, 39.07], [0.24, 7.45, 37.2], [4.42, 0.81, 35.33], [0.24, 7.45, 33.46], [4.42, 0.76, 31.61], [0.26, 7.46, 29.65], [4.39, 0.81, 27.93], [0.26, 4.79, 40.94], [4.39, 6.12, 39.07], [0.26, 4.79, 37.2], [4.39, 6.12, 35.33], [0.26, 4.79, 33.46], [4.38, 6.14, 31.59], [0.26, 4.82, 29.77], [4.55, 6.06, 27.84], [0.28, 2.14, 40.94], [4.41, 3.46, 39.07], [0.28, 2.14, 37.2], [4.41, 3.46, 35.33], [0.28, 2.14, 33.46], [4.39, 3.51, 31.61], [0.26, 2.12, 29.86], [4.47, 3.38, 27.95]], "largest_force_eV_per_A": 0.061}, "run_times": ["structure search with the learned potential PET-MAD and D3 (118 atoms): 246 s on 16 vCPUs (AMD EPYC).", "r²SCAN+rVV10 potentials and edges of a bulk crystal in our DFT code (20 atoms): 10 s on 16 vCPUs (Intel Xeon).", "HSE06 band edges of a bulk crystal in our DFT code (20 atoms): 14 s on 60 vCPUs (Intel Xeon).", "r²SCAN+rVV10 relaxation of a slab in our DFT code, 8 runs (48 to 118 atoms): 110 to 4,292 s each on 16 vCPUs (Intel Xeon).", "r²SCAN+rVV10 single point of a slab in our DFT code, 2 runs (118 atoms): 475 to 809 s each on 60 vCPUs (Intel Xeon).", "r²SCAN+rVV10 single point of a slab in our DFT code, 3 runs (48 to 70 atoms): 64 to 162 s each on 16 vCPUs (AMD EPYC, Intel Xeon)."]}